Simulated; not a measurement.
{"series": "Adsorption of the compounds MH3 on bare NiSi(010), in the setting Pnma, whose b is the shortest axis", "what_changes": "the central atom M", "about": "These values are gathered from the members' own records, and the series may have further members that aren't given here. A pair of members is compared in the methods that have both. The methods disagree on it if two put it in opposite orders, each by more than any stated margin, and it's otherwise too close to tell if one is within that margin. Signs are counted likewise. A percentage is null where the mean size is within the margin. Agreement between methods doesn't show that they're right.", "quantities": [{"quantity": "adsorption energy, in eV", "methods_and_checks": ["Plane-wave PAW DFT, with one adsorbate in a periodic slab's cell. A learned potential proposed the poses, r²SCAN+rVV10 relaxed the best, and the other functionals took its lowest structure, which they relaxed again on metals and left as it was elsewhere, so another form may be lower in them. Each value is for the lowest structure found in which the adsorbate stays whole, counted from the clean slab and the free adsorbate, and is negative for binding. A member that reacted in every start, or in effect in its lowest structure, is missing. Reactions weren't searched for and no barrier was calculated, so a member with no remark on a lower product may be only metastable too. Members can also differ in their cell, as each one's coverage shows, and unlike surfaces in their slab's thickness and in how fully they're ended."], "members": [{"member": "BH3", "note": "0.9 per nm²; B bonded to the surface's Ni at 2.12 Å; counted from a metastable form of the clean slab; counted from the monomer, though its vapour can be largely dimers; its class is unchecked against measurements; its own record has a doubt", "r²SCAN+rVV10": -2.05, "rev-vdW-DF2": -1.77, "vdW-DF2": -0.8, "RPBE": -1.39}, {"member": "PH3", "note": "0.9 per nm²; P bonded to the surface's Ni at 2.18 Å; counted from a metastable form of the clean slab; the search also met a lower product of a reaction, at -1.98 eV in r²SCAN+rVV10; its class is unchecked against measurements", "r²SCAN+rVV10": -1.28, "rev-vdW-DF2": -1.05, "vdW-DF2": -0.61, "RPBE": -0.67}, {"member": "AsH3", "note": "0.9 per nm²; As bonded to the surface's Ni at 2.33 Å; counted from a metastable form of the clean slab; the search also met a lower product of a reaction, at -2.83 eV in r²SCAN+rVV10; its class is unchecked against measurements; its own record has a doubt", "r²SCAN+rVV10": -0.99, "rev-vdW-DF2": -0.81, "vdW-DF2": -0.36, "RPBE": -0.4}], "agreement": {"margin": 0.05, "all methods": {"on_each_member's_sign": {"agree": 3, "disagree": 0}, "on_each_pair's_order": {"agree": 3, "disagree": 0}}, "rev-vdW-DF2 against r²SCAN+rVV10": {"on_each_member's_sign": {"agree": 3, "disagree": 0}, "on_each_pair's_order": {"agree": 3, "disagree": 0}, "mean_difference": 0.23, "mean_absolute_difference_as_percent_of_the_mean_size": 16.0, "mean_absolute_difference_in_changes_between_members_as_percent_of_their_mean_size": 9.4}, "vdW-DF2 against r²SCAN+rVV10": {"on_each_member's_sign": {"agree": 3, "disagree": 0}, "on_each_pair's_order": {"agree": 3, "disagree": 0}, "mean_difference": 0.85, "mean_absolute_difference_as_percent_of_the_mean_size": 59.0, "mean_absolute_difference_in_changes_between_members_as_percent_of_their_mean_size": 58.5}, "RPBE against r²SCAN+rVV10": {"on_each_member's_sign": {"agree": 3, "disagree": 0}, "on_each_pair's_order": {"agree": 3, "disagree": 0}, "mean_difference": 0.62, "mean_absolute_difference_as_percent_of_the_mean_size": 43.1, "mean_absolute_difference_in_changes_between_members_as_percent_of_their_mean_size": 6.6}}}]}